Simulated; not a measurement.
{"material": "P-6m2 WC(10-10) on P-3m1 Rb₂PtC₂(10-10)", "family": "metals on semiconductors and insulators", "design": {"substrate": "Rb2PtC2", "film": "WC", "fit": 1}, "method": "One abrupt interface between two stoichiometric slabs in vacuum, at 0 K, with the film strained to the substrate. Indices are on the axes of each space group's standard setting. Each crystal was relaxed beforehand in r²SCAN+rVV10 in VASP. The learned potential PET-MAD ranked its faces and endings, and with D3 chose the arrangement, and but for magnetic metals and some other magnets set the film's thinning and inner displacements and each slab's far face, which DFT holds as they are. r²SCAN+rVV10 in our DFT code (PAW, 480 eV, dipole correction) relaxed up to 6 Å on each side of the interface, and the same atoms of each slab alone, for up to three pairs of endings. The values are those of the pair with the highest work of separation less the cost of its two cuts, which is the potential's less what the bare slabs gain in DFT. Band edges are those of the unstrained bulk crystals in HSE06, plus any spin–orbit shift from r²SCAN in VASP, lined up by the atoms' potentials in each slab's middle, and followed to the interface along any field there.", "check_against_measurements": {"summary": "The barriers were compared with published measurements on 249 pairs, whatever face was measured and with a pair's two barriers related by its measured gap, and were 0.45 eV off for electrons and 0.53 for holes (root mean square), with the largest misses on wide gaps. Their differences between two substrates under one metal beat predicting none, though for electrons only narrowly without the gaps of over 5 eV, but those between two metals on one substrate didn't: they were 0.44 eV off against 0.38, though 70% of those measured at 0.2 eV or more had the right sign. The works were compared with those of 62 pairs, mostly from liquid drops on ceramics or glass and then raised by 28% (the median by which the solid metals' calculated surface energies exceed their liquids' measured surface tensions), and were 0.76 J/m² too high on average, most of all on nitrides, SiC and diamond, and their differences were worse than predicting none (1.04 against 0.54 J/m²). The dipole is unchecked. Where two metals' barriers were calculated to differ by 0.65 eV or more, the measured difference was typically a third of that, so a ranking of metals is the calculation's, and may not hold in real contacts. The 25 electron barriers that were calculated at 0.6 eV or less, with 1.5 eV or more for holes, were 0.5 eV too low on average. About a fifth of the library was added after this comparison: most of its magnets, ordered alloys and semimetals, every crystal of over 24 atoms, and those with Pr, Nd or a noble gas. Eleven electron barriers with those metals, seven of them Cr's, were then 0.77 eV off, or 0.43 without Cr on BN, which was 2.2 eV too low. Three more were stopped unfinished.", "properties": {"electron barrier": {"bar": "missed, with an error in a change of substrate of 0.63 eV, against a bar of 0.40 and 1.31 for predicting no change", "least_change_taken_as_resolved": "0.65 eV"}, "hole barrier": {"bar": "missed, with an error in a change of substrate of 0.80 eV, against a bar of 0.40 and 1.71 for predicting no change", "least_change_taken_as_resolved": "0.8 eV"}}, "failed": {"a barrier's change between two metals on one substrate": "an error of 0.44 eV, against a bar of 0.40 and 0.38 for predicting no change", "work of separation": "an error in a change of 1.04 J/m², against a bar of 0.45 and 0.54 for predicting no change"}}, "known_limit": "Against measurements of liquid metals on crystals with a gap, this method's works of separation did worse than predicting no change. They are those of ideal, clean faces, and can be many times the measured ones, above all on diamond, SiC and nitrides.", "warnings": ["Nothing tests how far the two crystals would react in time, or whether this interface could be grown. Other faces, endings or oxygen contents can give very different values."], "caution": "Some of these results are doubtful; see the notes after them.", "substrate": {"formula": "Rb2PtC2", "space_group": "P-3m1", "lattice_lengths_A": [5.352, 5.352, 5.191], "face": "(10-10)", "cells_in_the_ending": 1, "outer_planes_before_relaxing": "Rb, PtC₂ at 1.5 Å", "on_the_relaxed_bare_face": "each element's outermost atom lies at a depth of 0.0 Å for Rb, 1.4 Å for C and 1.4 Å for Pt", "hse06_gap_eV": 1.49, "r2scan_rvv10_gap_without_spin_orbit_coupling_eV": 1.19, "spin_orbit_coupling_included": true, "bare_ionisation_energy_eV": 1.95, "bare_electron_affinity_eV": 0.47}, "film": {"formula": "WC", "space_group": "P-6m2", "lattice_lengths_A": [2.905, 2.905, 2.833], "face": "(10-10)", "cells_in_the_ending": 1, "outer_planes_before_relaxing": "C, W at 0.8 Å, C at 2.5 Å", "on_the_relaxed_bare_face": "each element's outermost atom lies at a depth of 0.0 Å for C and 0.6 Å for W", "note": "The lattice lengths are the unstrained crystal's, and the bare levels the strained film's.", "bare_work_function_eV": 5.39}, "fit": "13 cells of WC(10-10) on 4 of Rb₂PtC₂(10-10), with [2-429] along [0001], in 111.1 Å² and 230 atoms; the film is strained by +3.5% and +0.3% in the plane and −1.2% along its normal", "values": {"electron_barrier_eV": 1.39, "hole_barrier_eV": 0.1, "work_of_separation_J_per_m2": 0.6, "shortest_distance_across_A": 3.02, "interface_dipole_eV": 3.53}, "standard_errors": {"electron_barrier_eV": 0.2, "hole_barrier_eV": 0.2, "interface_dipole_eV": 0.2}, "definitions": {"electron_barrier_eV": "The substrate's conduction edge less the Fermi level.", "hole_barrier_eV": "The Fermi level less the substrate's valence edge.", "work_of_separation_J_per_m2": "The energy to part the interface into two relaxed slabs, with the film still strained.", "shortest_distance_across_A": "The shortest distance between an atom of the substrate and one of the film.", "interface_dipole_eV": "How far joining raises the film's levels against the substrate's, from where a common vacuum level puts them.", "standard_errors": "Rough allowances for tied endings, a field in a slab, charge in r²SCAN's bands or a semimetal's gap on the k-mesh. They aren't statistical, and leave out the method's own error."}, "search": ["the learned potential PET-MAD, with D3's dispersion, relaxed 32 placings, and has a work of separation of 0.74 J/m² for this one", "Rb₂PtC₂ ends, before relaxing and in one cell of its face, in Rb, PtC₂ at 1.5 Å", "WC ends, before relaxing and in one cell of its face, in C, W at 0.8 Å, C at 2.5 Å"], "other_endings": [], "bonding": "shortest distance across 3.02 Å (C–Rb, the film's atom first); contacts within 1.17 times their covalent radii and 0.7 Å of both atoms' shortest: C–Rb 4.5 per nm² at 3.02–3.31 Å, W–Rb 4.5 per nm² at 3.55–3.87 Å", "structure": {"cell_A": [[10.381, 0.0, 0.0], [0.0, 10.704, 0.0], [0.0, 0.0, 48.0]], "symbols": "Rb Pt C C Rb Rb Pt C C Rb Rb Pt C C Rb Rb Pt C C Rb Rb Pt C C Rb Rb Pt C C Rb Rb Pt C C Rb Rb Pt C C Rb Rb Pt C C Rb Rb Pt C C Rb Rb Pt C C Rb Rb Pt C C Rb Rb Pt C C Rb Rb Pt C C Rb Rb Pt C C Rb Rb Pt C C Rb Rb Pt C C Rb Rb Pt C C Rb Rb Pt C C Rb Rb Pt C C Rb W C W C W C W C W C W C W C W C W C W C W C W C W C W C W C W C W C W C W C W C W C W C W C W C W C W C W C W C W C W C W C W C W C W C W C W C W C W C W C W C W C W C W C W C W C W C W C W C W C W C W C W C W C W C W C W C W C W C W C W C W C W C W C W C W C", "substrate_atoms": 100, "positions_from_the_learned_potential_A": [[1.63, 2.68, 6.5], [10.16, 10.7, 7.91], [3.01, 10.7, 7.92], [1.75, 10.7, 7.94], [3.74, 2.67, 9.5], [1.41, 5.35, 10.98], [0.0, 2.68, 12.52], [3.23, 2.68, 12.52], [1.96, 2.68, 12.52], [3.72, 0.0, 14.07], [1.47, 2.68, 15.61], [0.0, 0.0, 17.16], [3.23, 0.0, 17.16], [1.96, 0.0, 17.16], [3.72, 2.68, 18.7], [1.47, 5.35, 20.25], [0.0, 2.68, 21.79], [3.23, 2.68, 21.79], [1.96, 2.68, 21.79], [3.71, 0.0, 23.34], [1.44, 2.67, 24.95], [10.35, 10.7, 26.33], [3.2, 0.01, 26.35], [1.93, 10.7, 26.36], [3.7, 2.69, 28.18], [1.63, 8.03, 6.5], [10.16, 5.34, 7.91], [3.01, 5.35, 7.92], [1.75, 5.35, 7.94], [3.74, 8.03, 9.5], [1.41, 0.0, 10.98], [0.0, 8.03, 12.52], [3.23, 8.03, 12.52], [1.96, 8.03, 12.52], [3.72, 5.35, 14.07], [1.47, 8.03, 15.61], [0.0, 5.35, 17.16], [3.23, 5.35, 17.16], [1.96, 5.35, 17.16], [3.72, 8.03, 18.7], [1.47, 10.7, 20.25], [0.0, 8.03, 21.79], [3.23, 8.03, 21.79], [1.96, 8.03, 21.79], [3.7, 5.35, 23.33], [1.41, 8.03, 24.94], [10.34, 5.35, 26.34], [3.19, 5.34, 26.33], [1.93, 5.35, 26.34], [3.68, 8.01, 28.12], [6.82, 2.68, 6.5], [4.97, 10.7, 7.91], [8.2, 10.7, 7.92], [6.94, 10.7, 7.94], [8.93, 2.67, 9.5], [6.6, 5.35, 10.98], [5.19, 2.68, 12.52], [8.42, 2.68, 12.52], [7.15, 2.68, 12.52], [8.91, 0.0, 14.07], [6.66, 2.68, 15.61], [5.19, 0.0, 17.16], [8.42, 0.0, 17.16], [7.15, 0.0, 17.16], [8.91, 2.68, 18.7], [6.66, 5.35, 20.25], [5.19, 2.68, 21.79], [8.42, 2.68, 21.79], [7.15, 2.68, 21.79], [8.91, 10.7, 23.33], [6.64, 2.67, 24.94], [5.16, 0.01, 26.34], [8.39, 0.0, 26.34], [7.12, 0.01, 26.35], [8.89, 2.69, 28.13], [6.82, 8.03, 6.5], [4.97, 5.34, 7.91], [8.2, 5.35, 7.92], [6.94, 5.35, 7.94], [8.93, 8.03, 9.5], [6.6, 0.0, 10.98], [5.19, 8.03, 12.52], [8.42, 8.03, 12.52], [7.15, 8.03, 12.52], [8.91, 5.35, 14.07], [6.66, 8.03, 15.61], [5.19, 5.35, 17.16], [8.42, 5.35, 17.16], [7.15, 5.35, 17.16], [8.91, 8.03, 18.7], [6.66, 10.7, 20.25], [5.19, 8.03, 21.79], [8.42, 8.03, 21.79], [7.15, 8.03, 21.79], [8.89, 5.36, 23.35], [6.6, 8.03, 24.94], [5.15, 5.34, 26.32], [8.38, 5.35, 26.35], [7.12, 5.35, 26.35], [8.88, 8.03, 28.11], [6.85, 8.49, 41.5], [4.85, 8.9, 40.81], [6.05, 9.72, 39.11], [5.65, 7.66, 38.26], [6.85, 8.49, 36.61], [4.85, 8.9, 35.78], [6.05, 9.72, 34.11], [5.65, 7.66, 33.32], [6.85, 8.49, 31.6], [4.85, 8.89, 31.03], [5.25, 0.26, 41.5], [3.25, 0.67, 40.81], [4.45, 1.49, 39.11], [4.05, 10.13, 38.26], [5.25, 0.25, 36.61], [3.26, 0.66, 35.78], [4.46, 1.48, 34.11], [4.06, 10.13, 33.31], [5.26, 0.26, 31.58], [3.26, 0.67, 31.02], [6.05, 4.37, 41.5], [4.05, 4.78, 40.81], [5.25, 5.61, 39.11], [4.85, 3.54, 38.26], [6.05, 4.37, 36.61], [4.05, 4.78, 35.78], [5.26, 5.6, 34.11], [4.86, 3.55, 33.32], [6.05, 4.37, 31.58], [4.06, 4.78, 31.02], [4.45, 6.84, 41.5], [2.45, 7.25, 40.81], [3.65, 8.08, 39.11], [3.25, 6.01, 38.26], [4.45, 6.84, 36.61], [2.46, 7.25, 35.78], [3.66, 8.07, 34.11], [3.26, 6.01, 33.31], [4.47, 6.84, 31.6], [2.47, 7.25, 31.02], [2.86, 9.31, 41.5], [0.86, 9.72, 40.81], [2.06, 10.55, 39.11], [1.65, 8.48, 38.26], [2.86, 9.31, 36.61], [0.86, 9.72, 35.78], [2.06, 10.54, 34.11], [1.66, 8.48, 33.32], [2.86, 9.31, 31.6], [0.86, 9.71, 31.01], [1.26, 1.08, 41.5], [9.64, 1.49, 40.81], [0.46, 2.31, 39.11], [0.06, 0.25, 38.26], [1.26, 1.08, 36.61], [9.64, 1.49, 35.78], [0.46, 2.31, 34.11], [0.06, 0.25, 33.31], [1.27, 1.08, 31.59], [9.64, 1.5, 31.03], [3.65, 2.73, 41.5], [1.66, 3.14, 40.81], [2.85, 3.96, 39.11], [2.45, 1.9, 38.26], [3.65, 2.72, 36.61], [1.66, 3.13, 35.78], [2.86, 3.96, 34.11], [2.45, 1.89, 33.32], [3.66, 2.72, 31.62], [1.67, 3.13, 31.01], [2.06, 5.2, 41.5], [0.06, 5.61, 40.81], [1.26, 6.43, 39.11], [0.86, 4.37, 38.26], [2.06, 5.19, 36.61], [0.06, 5.6, 35.78], [1.26, 6.43, 34.11], [0.86, 4.37, 33.31], [2.07, 5.19, 31.58], [0.06, 5.61, 31.02], [0.46, 7.67, 41.5], [8.84, 8.08, 40.81], [10.04, 8.9, 39.11], [9.64, 6.84, 38.26], [0.46, 7.66, 36.61], [8.85, 8.07, 35.78], [10.05, 8.9, 34.11], [9.65, 6.84, 33.32], [0.47, 7.67, 31.6], [8.85, 8.07, 31.04], [9.24, 10.14, 41.5], [7.25, 10.55, 40.81], [8.44, 0.67, 39.11], [8.04, 9.31, 38.26], [9.24, 10.13, 36.61], [7.25, 10.54, 35.78], [8.45, 0.66, 34.11], [8.05, 9.31, 33.32], [9.25, 10.14, 31.59], [7.25, 10.54, 31.01], [10.04, 3.55, 41.5], [8.04, 3.96, 40.81], [9.24, 4.78, 39.11], [8.84, 2.72, 38.26], [10.04, 3.55, 36.61], [8.05, 3.96, 35.78], [9.25, 4.78, 34.11], [8.85, 2.72, 33.32], [10.05, 3.55, 31.6], [8.06, 3.95, 31.02], [8.45, 6.02, 41.5], [6.45, 6.43, 40.81], [7.65, 7.25, 39.11], [7.24, 5.19, 38.26], [8.45, 6.02, 36.61], [6.45, 6.43, 35.78], [7.65, 7.25, 34.11], [7.25, 5.19, 33.31], [8.45, 6.01, 31.6], [6.46, 6.43, 31.01], [7.65, 1.9, 41.5], [5.65, 2.31, 40.81], [6.85, 3.14, 39.11], [6.45, 1.07, 38.26], [7.65, 1.9, 36.61], [5.65, 2.31, 35.78], [6.85, 3.13, 34.11], [6.45, 1.07, 33.31], [7.65, 1.9, 31.6], [5.65, 2.31, 31.01]], "relaxed_positions_A": [[1.63, 2.68, 6.5], [10.16, 10.7, 7.91], [3.01, 10.7, 7.92], [1.75, 10.7, 7.94], [3.74, 2.67, 9.5], [1.41, 5.35, 10.98], [0.0, 2.68, 12.52], [3.23, 2.68, 12.52], [1.96, 2.68, 12.52], [3.72, 0.0, 14.07], [1.47, 2.68, 15.61], [0.0, 0.0, 17.16], [3.23, 0.0, 17.16], [1.96, 0.0, 17.16], [3.72, 2.68, 18.7], [1.47, 5.35, 20.25], [0.0, 2.68, 21.79], [3.23, 2.68, 21.79], [1.96, 2.68, 21.79], [3.7, 0.0, 23.32], [1.46, 2.68, 24.9], [10.38, 10.71, 26.38], [3.23, 0.0, 26.39], [1.96, 10.71, 26.4], [3.61, 2.68, 28.1], [1.63, 8.03, 6.5], [10.16, 5.34, 7.91], [3.01, 5.35, 7.92], [1.75, 5.35, 7.94], [3.74, 8.03, 9.5], [1.41, 0.0, 10.98], [0.0, 8.03, 12.52], [3.23, 8.03, 12.52], [1.96, 8.03, 12.52], [3.72, 5.35, 14.07], [1.47, 8.03, 15.61], [0.0, 5.35, 17.16], [3.23, 5.35, 17.16], [1.96, 5.35, 17.16], [3.72, 8.03, 18.7], [1.47, 10.7, 20.25], [0.0, 8.03, 21.79], [3.23, 8.03, 21.79], [1.96, 8.03, 21.79], [3.7, 5.35, 23.32], [1.45, 8.03, 24.9], [10.38, 5.35, 26.38], [3.23, 5.35, 26.38], [1.96, 5.35, 26.4], [3.6, 8.03, 28.09], [6.82, 2.68, 6.5], [4.97, 10.7, 7.91], [8.2, 10.7, 7.92], [6.94, 10.7, 7.94], [8.93, 2.67, 9.5], [6.6, 5.35, 10.98], [5.19, 2.68, 12.52], [8.42, 2.68, 12.52], [7.15, 2.68, 12.52], [8.91, 0.0, 14.07], [6.66, 2.68, 15.61], [5.19, 0.0, 17.16], [8.42, 0.0, 17.16], [7.15, 0.0, 17.16], [8.91, 2.68, 18.7], [6.66, 5.35, 20.25], [5.19, 2.68, 21.79], [8.42, 2.68, 21.79], [7.15, 2.68, 21.79], [8.9, 10.7, 23.32], [6.64, 2.68, 24.89], [5.19, 0.0, 26.39], [8.42, 0.0, 26.38], [7.15, 0.0, 26.4], [8.78, 2.68, 28.08], [6.82, 8.03, 6.5], [4.97, 5.34, 7.91], [8.2, 5.35, 7.92], [6.94, 5.35, 7.94], [8.93, 8.03, 9.5], [6.6, 0.0, 10.98], [5.19, 8.03, 12.52], [8.42, 8.03, 12.52], [7.15, 8.03, 12.52], [8.91, 5.35, 14.07], [6.66, 8.03, 15.61], [5.19, 5.35, 17.16], [8.42, 5.35, 17.16], [7.15, 5.35, 17.16], [8.91, 8.03, 18.7], [6.66, 10.7, 20.25], [5.19, 8.03, 21.79], [8.42, 8.03, 21.79], [7.15, 8.03, 21.79], [8.89, 5.35, 23.32], [6.63, 8.03, 24.89], [5.19, 5.35, 26.38], [8.42, 5.35, 26.37], [7.15, 5.35, 26.39], [8.78, 8.02, 28.03], [6.85, 8.49, 41.53], [4.85, 8.9, 40.84], [6.05, 9.72, 39.14], [5.65, 7.66, 38.29], [6.85, 8.49, 36.64], [4.85, 8.9, 35.81], [6.05, 9.72, 34.14], [5.65, 7.66, 33.33], [6.85, 8.49, 31.63], [4.85, 8.9, 31.03], [5.25, 0.25, 41.53], [3.25, 0.67, 40.84], [4.45, 1.49, 39.14], [4.05, 10.13, 38.29], [5.25, 0.25, 36.64], [3.26, 0.66, 35.81], [4.46, 1.49, 34.14], [4.06, 10.13, 33.33], [5.25, 0.25, 31.62], [3.26, 0.67, 31.03], [6.05, 4.37, 41.53], [4.05, 4.78, 40.84], [5.25, 5.61, 39.14], [4.85, 3.54, 38.29], [6.05, 4.37, 36.64], [4.06, 4.78, 35.81], [5.25, 5.6, 34.14], [4.86, 3.55, 33.33], [6.05, 4.37, 31.62], [4.06, 4.78, 31.03], [4.45, 6.84, 41.53], [2.46, 7.25, 40.84], [3.65, 8.08, 39.14], [3.25, 6.01, 38.29], [4.45, 6.84, 36.64], [2.46, 7.25, 35.81], [3.66, 8.07, 34.14], [3.26, 6.01, 33.33], [4.46, 6.84, 31.63], [2.46, 7.25, 31.03], [2.86, 9.31, 41.53], [0.86, 9.72, 40.84], [2.06, 10.55, 39.14], [1.66, 8.48, 38.29], [2.86, 9.31, 36.64], [0.86, 9.72, 35.81], [2.06, 10.54, 34.14], [1.66, 8.49, 33.33], [2.86, 9.31, 31.63], [0.86, 9.72, 31.04], [1.26, 1.08, 41.53], [9.64, 1.49, 40.84], [0.46, 2.31, 39.14], [0.06, 0.25, 38.29], [1.26, 1.08, 36.64], [9.65, 1.49, 35.81], [0.46, 2.31, 34.14], [0.06, 0.25, 33.33], [1.26, 1.08, 31.62], [9.64, 1.49, 31.03], [3.66, 2.72, 41.53], [1.66, 3.14, 40.84], [2.86, 3.96, 39.14], [2.45, 1.9, 38.29], [3.66, 2.72, 36.64], [1.66, 3.13, 35.81], [2.86, 3.96, 34.14], [2.46, 1.9, 33.33], [3.66, 2.72, 31.65], [1.66, 3.13, 31.03], [2.06, 5.2, 41.53], [0.06, 5.61, 40.84], [1.26, 6.43, 39.14], [0.86, 4.37, 38.29], [2.06, 5.19, 36.64], [0.06, 5.6, 35.81], [1.26, 6.43, 34.14], [0.86, 4.37, 33.33], [2.06, 5.19, 31.62], [0.06, 5.6, 31.04], [0.46, 7.67, 41.53], [8.84, 8.08, 40.84], [10.04, 8.9, 39.14], [9.64, 6.84, 38.29], [0.46, 7.66, 36.64], [8.85, 8.07, 35.81], [10.04, 8.9, 34.14], [9.65, 6.84, 33.33], [0.47, 7.66, 31.63], [8.85, 8.07, 31.05], [9.25, 10.14, 41.53], [7.25, 10.55, 40.84], [8.45, 0.67, 39.14], [8.04, 9.31, 38.29], [9.25, 10.13, 36.64], [7.25, 10.54, 35.81], [8.45, 0.66, 34.14], [8.05, 9.31, 33.33], [9.25, 10.13, 31.63], [7.25, 10.54, 31.04], [10.04, 3.55, 41.53], [8.05, 3.96, 40.84], [9.24, 4.78, 39.14], [8.84, 2.72, 38.29], [10.04, 3.55, 36.64], [8.05, 3.96, 35.81], [9.25, 4.78, 34.14], [8.85, 2.72, 33.33], [10.05, 3.55, 31.63], [8.05, 3.95, 31.03], [8.45, 6.02, 41.53], [6.45, 6.43, 40.84], [7.65, 7.25, 39.14], [7.25, 5.19, 38.29], [8.45, 6.02, 36.64], [6.45, 6.43, 35.81], [7.65, 7.25, 34.14], [7.25, 5.19, 33.33], [8.45, 6.01, 31.63], [6.45, 6.43, 31.04], [7.65, 1.9, 41.53], [5.65, 2.31, 40.84], [6.85, 3.14, 39.14], [6.45, 1.07, 38.29], [7.65, 1.9, 36.64], [5.65, 2.31, 35.81], [6.85, 3.13, 34.14], [6.45, 1.07, 33.33], [7.65, 1.9, 31.63], [5.65, 2.31, 31.03]], "largest_force_eV_per_A": 0.049}, "notes_on_the_results": {"warnings": ["The Fermi level has reached r²SCAN's own valence band, whose carriers hold it back, so the barriers are less sure. The edges are read just behind the relaxed atoms."]}, "run_times": ["structure search with the learned potential PET-MAD and D3 (230 atoms): 351 s on 16 vCPUs (Intel Xeon).", "r²SCAN+rVV10 potentials and edges of a bulk crystal in our DFT code (5 atoms): 4 s on 16 vCPUs (AMD EPYC).", "HSE06 band edges of a bulk crystal in our DFT code (5 atoms): 6 s on 16 vCPUs (AMD EPYC).", "r²SCAN+rVV10 relaxation of a slab in our DFT code, 3 runs (100 to 230 atoms): 93 to 847 s each on 16 vCPUs (Intel Xeon).", "r²SCAN+rVV10 single point of a slab in our DFT code (230 atoms): 420 s on 60 vCPUs (Intel Xeon).", "r²SCAN+rVV10 single point of a slab in our DFT code, 2 runs (100 to 130 atoms): 145 to 252 s each on 16 vCPUs (Intel Xeon)."]}